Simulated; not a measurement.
{"formula": "TaHTe2", "space_group": "R3m", "property": "band gap", "method": {"name": "HSE06, without phonons or spin–orbit coupling, but for the values that name the coupling", "program": "dft", "known_error": "In our tests on 150 semiconductors to which it gave 1 to 4 eV, HSE06 missed the measured gap by 0.3 eV on average, and was up to about 1 eV too narrow in ionic ones."}, "notes": ["HSE06's band edges were sought on its k-mesh, at points where the ground state's bands lie at or near their edges, and where its own levels pointed to a narrower gap. So a place that symmetry doesn't fix is usually taken from those bands, and is only rough.", "The change that spin–orbit coupling makes to the gap is from HSE06 made self-consistent with it.", "In our tests on 16 gaps under 4 eV, HSE06 with the coupling was 0.2 eV narrower than measured on average, and it can be 1 eV narrower in an ionic crystal.", "Coordinates of k are in the reciprocal axes of the conventional cell."], "structure": {"cell": {"a": 3.595, "c": 22.119}, "sites": [["Ta", "3a", 0, 0, 0], ["H", "3a", 0, 0, 0.3331], ["Te", "3a", 0, 0, 0.5797], ["Te", "3a", 0, 0, 0.7535]], "relaxed_in": "r²SCAN+rVV10", "starting_structure": "a guess, made by putting other elements into a known structure and scaling its cell"}, "values": {"band_gap_eV": 1.83, "gap_type": "indirect", "valence_top_at": "near k = (0.07, 0.02, 1.35)", "conduction_bottom_at": "near k = (0.19, 0.19, 0)", "least_direct_gap_eV": 2.32, "least_direct_gap_at": "near k = (0.18, 0.18, 0)", "band_gap_with_spin_orbit_eV": 1.53, "least_direct_gap_with_spin_orbit_eV": 2.06}, "ground_state": {"method": "r²SCAN+rVV10", "program": "dft", "energy_above_hull_meV_per_atom": 0, "band_gap_eV": 1.49, "band_gap_with_spin_orbit_eV": 1.23, "magnetic_order": "none"}, "run_times": {"this_property": ["HSE06 single point with band energies, 2 runs (4 atoms): 10 s (49 k-points, bands at 5 k-points) and 29 s (256 k-points, bands at 6 k-points) on 16 vCPUs (Intel Xeon).", "HSE06+SOC single point with band energies (4 atoms, 49 k-points, bands at 5 k-points): 80 s on 16 vCPUs (Intel Xeon).", "Together these used 32 vCPU-minutes."]}}